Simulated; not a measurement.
{"material": "amorphous Al₅₂Sc₂₇Mg₂₁ oxide", "family": "silicate, aluminate and oxynitride glasses", "design": {"Al": 52, "Mg": 21, "Sr": 0, "La": 0, "Y": 0, "Sc": 27, "Ta": 0, "Ti": 0, "nitrogen": 0}, "nominal_atomic_percent": {"Al": 21.71, "Sc": 11.27, "Mg": 8.77, "O": 58.25}, "method": "One small cell of this glass, which a learned potential quenched from the melt. r²SCAN in the DFT code relaxed the atoms without spin, in a cell whose volume the potential had set, and HSE06 was run on the result. A gap lies between a cell's highest filled and lowest empty levels at Γ, so tail and defect states count. The formation energy is from the elements' crystals and O₂ and N₂ molecules, with no correction. The quench is many orders of magnitude faster than any real melt's, and the glass has no hydrogen or pores, so a deposited film may be denser or lighter. This composition may crystallise or unmix when it is really melted.", "check_against_measurements": "None of these values has been checked against measurements.", "atoms_in_the_cell": {"Al": 17, "Mg": 7, "O": 46, "Sc": 9}, "shows_crystalline_order": false, "formation_energy_ev_per_atom": -3.226, "r2scan_gap_ev": 4.208, "hse06_gap_ev": 5.275, "relaxation": {"converged": true, "steps": 6, "energy_change_ev": -0.074, "largest_force_left_ev_per_angstrom": 0.025}, "structure_from_the_learned_potential": {"cubic_cell_side_angstrom": 9.72, "positions_angstrom": {"Al": [[9.656, 3.576, 8.616], [9.206, 0.762, 7.588], [3.949, 1.64, 7.814], [4.498, 3.805, 9.573], [8.166, 5.01, 6.052], [7.212, 2.947, 0.806], [6.335, 9.322, 7.746], [0.3, 7.51, 6.321], [8.165, 0.237, 1.995], [4.143, 0.593, 0.568], [8.351, 7.518, 8.3], [5.096, 3.932, 5.6], [2.351, 4.816, 5.049], [3.098, 8.669, 6.768], [1.877, 1.569, 5.609], [1.178, 1.487, 0.619], [5.932, 7.922, 2.422]], "Mg": [[3.057, 2.932, 2.816], [7.522, 8.957, 4.579], [5.42, 5.007, 2.645], [0.603, 9.619, 3.54], [8.159, 6.668, 1.306], [9.12, 4.015, 2.443], [6.707, 2.742, 7.442]], "O": [[2.193, 0.939, 4.013], [4.246, 7.601, 7.571], [0.367, 1.799, 8.75], [8.453, 0.896, 3.661], [1.336, 2.929, 1.652], [5.753, 9.492, 3.571], [7.715, 8.297, 2.384], [3.556, 2.309, 9.372], [9.322, 7.437, 9.709], [6.994, 1.272, 1.301], [4.199, 1.385, 2.19], [2.397, 0.201, 0.343], [4.915, 0.337, 8.574], [0.104, 0.292, 1.452], [8.725, 6.384, 6.983], [6.444, 8.547, 6.158], [2.837, 0.714, 6.832], [4.335, 5.26, 8.661], [3.926, 4.305, 1.437], [6.699, 2.412, 5.246], [8.884, 4.385, 4.511], [8.56, 3.609, 7.154], [1.808, 8.18, 2.705], [1.255, 6.081, 5.613], [6.733, 7.929, 8.774], [9.144, 8.778, 7.381], [3.817, 5.274, 5.9], [6.983, 3.624, 2.425], [2.208, 5.05, 3.318], [1.969, 3.247, 5.562], [1.71, 7.824, 7.383], [5.456, 6.765, 3.691], [2.617, 6.737, 0.184], [0.056, 5.792, 2.016], [6.134, 3.303, 9.261], [3.546, 8.329, 5.117], [9.52, 8.124, 4.701], [4.66, 3.479, 3.95], [4.643, 8.637, 1.312], [7.473, 0.985, 7.756], [4.792, 2.81, 6.916], [8.728, 3.692, 0.386], [6.41, 5.123, 5.951], [1.351, 4.603, 8.753], [0.197, 1.223, 6.038], [6.186, 6.411, 1.275]], "Sc": [[0.878, 6.637, 3.625], [3.605, 9.288, 3.336], [4.883, 7.057, 9.52], [5.956, 1.884, 3.313], [1.345, 8.203, 0.676], [2.639, 5.954, 7.831], [5.167, 6.99, 5.667], [1.952, 4.979, 1.107], [8.621, 2.448, 5.061]]}}, "structure_relaxed_by_dft": {"cubic_cell_side_angstrom": 9.72, "positions_angstrom": {"Al": [[9.654, 3.585, 8.627], [9.215, 0.77, 7.586], [3.95, 1.644, 7.812], [4.469, 3.801, 9.56], [8.168, 5.002, 6.052], [7.196, 2.946, 0.809], [6.347, 9.323, 7.732], [0.31, 7.501, 6.317], [8.161, 0.253, 1.97], [4.15, 0.577, 0.571], [8.368, 7.525, 8.301], [5.115, 3.925, 5.594], [2.359, 4.816, 5.05], [3.097, 8.652, 6.774], [1.871, 1.559, 5.611], [1.199, 1.489, 0.612], [5.93, 7.944, 2.421]], "Mg": [[3.06, 2.933, 2.819], [7.525, 8.961, 4.568], [5.402, 5.019, 2.643], [0.591, 9.619, 3.52], [8.161, 6.681, 1.319], [9.061, 4.025, 2.458], [6.706, 2.757, 7.472]], "O": [[2.194, 0.911, 4.02], [4.252, 7.609, 7.588], [0.38, 1.81, 8.748], [8.452, 0.919, 3.639], [1.338, 2.918, 1.668], [5.743, 9.505, 3.569], [7.713, 8.316, 2.385], [3.503, 2.324, 9.347], [9.336, 7.39, 9.708], [6.969, 1.275, 1.301], [4.189, 1.392, 2.177], [2.4, 0.183, 0.332], [4.94, 0.368, 8.579], [0.1, 0.293, 1.431], [8.723, 6.389, 6.978], [6.442, 8.548, 6.146], [2.847, 0.703, 6.827], [4.365, 5.271, 8.655], [3.902, 4.313, 1.424], [6.691, 2.461, 5.243], [8.865, 4.354, 4.518], [8.565, 3.61, 7.162], [1.806, 8.183, 2.668], [1.243, 6.069, 5.597], [6.754, 7.953, 8.788], [9.169, 8.781, 7.394], [3.821, 5.267, 5.908], [6.973, 3.631, 2.422], [2.222, 5.061, 3.319], [1.978, 3.233, 5.526], [1.718, 7.792, 7.387], [5.447, 6.788, 3.692], [2.641, 6.713, 0.203], [0.044, 5.79, 2.054], [6.105, 3.297, 9.28], [3.534, 8.303, 5.123], [9.527, 8.129, 4.699], [4.654, 3.48, 3.944], [4.644, 8.628, 1.302], [7.482, 0.994, 7.747], [4.796, 2.82, 6.922], [8.712, 3.693, 0.396], [6.413, 5.135, 5.953], [1.355, 4.603, 8.789], [0.193, 1.21, 6.028], [6.19, 6.413, 1.282]], "Sc": [[0.909, 6.64, 3.623], [3.608, 9.265, 3.359], [4.905, 7.05, 9.521], [5.947, 1.893, 3.306], [1.368, 8.184, 0.637], [2.66, 5.943, 7.854], [5.17, 6.976, 5.672], [1.94, 4.967, 1.138], [8.601, 2.443, 5.068]]}}, "run_times": ["a learned potential's quench at 7 K/ps in LAMMPS, 4 melts to a run, 4 runs (400 atoms): 3,688 to 4,239 s each on 4 vCPUs (AMD EPYC).", "a learned potential's quench of 6 small cells in LAMMPS (79 atoms): 273 s on 4 vCPUs (AMD EPYC).", "r²SCAN relaxation, 6 runs (79 atoms): 13 to 31 s each on 16 vCPUs (AMD EPYC, Intel Xeon).", "r²SCAN single point, 6 runs (79 atoms): 6 to 11 s each on 16 vCPUs (AMD EPYC, Intel Xeon).", "HSE06 single point, 6 runs (79 atoms): 11 to 28 s each on 16 vCPUs (AMD EPYC, Intel Xeon)."]}